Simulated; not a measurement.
{"material": "Pnma Fe₃C(010) on P2₁/c La₂Si₂O₇(001)", "family": "metals on semiconductors and insulators", "design": {"substrate": "La2Si2O7", "film": "Fe3C", "fit": 1}, "method": "One abrupt interface between two stoichiometric slabs in vacuum, at 0 K, with the film strained to the substrate. Indices are on the axes of each space group's standard setting. Each crystal was relaxed beforehand in r²SCAN+rVV10 in VASP. The learned potential PET-MAD ranked its faces and endings, and with D3 chose the arrangement, and but for magnetic metals and some other magnets set the film's thinning and inner displacements and each slab's far face, which DFT holds as they are. r²SCAN+rVV10 in our DFT code (PAW, 480 eV, dipole correction) relaxed up to 6 Å on each side of the interface, and the same atoms of each slab alone, for up to three pairs of endings. The values are those of the pair with the highest work of separation less the cost of its two cuts, which is the potential's less what the bare slabs gain in DFT. Band edges are those of the unstrained bulk crystals in HSE06, plus any spin–orbit shift from r²SCAN in VASP, lined up by the atoms' potentials in each slab's middle, and followed to the interface along any field there.", "check_against_measurements": {"summary": "The barriers were compared with published measurements on 249 pairs, whatever face was measured and with a pair's two barriers related by its measured gap, and were 0.45 eV off for electrons and 0.53 for holes (root mean square), with the largest misses on wide gaps. Their differences between two substrates under one metal beat predicting none, though for electrons only narrowly without the gaps of over 5 eV, but those between two metals on one substrate didn't: they were 0.44 eV off against 0.38, though 70% of those measured at 0.2 eV or more had the right sign. The works were compared with those of 62 pairs, mostly from liquid drops on ceramics or glass and then raised by 28% (the median by which the solid metals' calculated surface energies exceed their liquids' measured surface tensions), and were 0.76 J/m² too high on average, most of all on nitrides, SiC and diamond, and their differences were worse than predicting none (1.04 against 0.54 J/m²). The dipole is unchecked. Where two metals' barriers were calculated to differ by 0.65 eV or more, the measured difference was typically a third of that, so a ranking of metals is the calculation's, and may not hold in real contacts. The 25 electron barriers that were calculated at 0.6 eV or less, with 1.5 eV or more for holes, were 0.5 eV too low on average. About a fifth of the library was added after this comparison: most of its magnets, ordered alloys and semimetals, every crystal of over 24 atoms, and those with Pr, Nd or a noble gas. Eleven electron barriers with those metals, seven of them Cr's, were then 0.77 eV off, or 0.43 without Cr on BN, which was 2.2 eV too low. Three more were stopped unfinished.", "properties": {"electron barrier": {"bar": "missed, with an error in a change of substrate of 0.63 eV, against a bar of 0.40 and 1.31 for predicting no change", "least_change_taken_as_resolved": "0.65 eV"}, "hole barrier": {"bar": "missed, with an error in a change of substrate of 0.80 eV, against a bar of 0.40 and 1.71 for predicting no change", "least_change_taken_as_resolved": "0.8 eV"}}, "failed": {"a barrier's change between two metals on one substrate": "an error of 0.44 eV, against a bar of 0.40 and 0.38 for predicting no change", "work of separation": "an error in a change of 1.04 J/m², against a bar of 0.45 and 0.54 for predicting no change"}}, "known_limit": "Against measurements of liquid metals on crystals with a gap, this method's works of separation did worse than predicting no change. They are those of ideal, clean faces, and can be many times the measured ones, above all on diamond, SiC and nitrides.", "warnings": ["r²SCAN often makes a magnetic metal's moments too large, as it may Fe₃C's.", "Only those faces of La₂Si₂O₇ that have small cells were tried, so it may have one of lower energy.", "Nothing tests how far the two crystals would react in time, or whether this interface could be grown. Other faces, endings or oxygen contents can give very different values."], "substrate": {"formula": "La2Si2O7", "space_group": "P2_1/c", "lattice_lengths_A": [5.424, 8.746, 14.177], "face": "(001)", "cells_in_the_ending": 1, "outer_planes_before_relaxing": "LaO₂, SiO at 0.9 Å, LaO₂ at 2.1 Å, O₂ at 2.4 Å", "on_the_relaxed_bare_face": "each element's outermost atom lies at a depth of 0.0 Å for O, 1.0 Å for La and 1.1 Å for Si", "hse06_gap_eV": 6.95, "r2scan_rvv10_gap_without_spin_orbit_coupling_eV": 5.57, "spin_orbit_coupling_included": true, "bare_ionisation_energy_eV": 7.47, "bare_electron_affinity_eV": 0.52}, "film": {"formula": "Fe3C", "space_group": "Pnma", "lattice_lengths_A": [5.168, 6.52, 4.538], "face": "(010)", "cells_in_the_ending": 1, "outer_planes_before_relaxing": "Fe₂, Fe₂ at 0.8 Å, Fe₂C₂ at 2.0 Å", "on_the_relaxed_bare_face": "each element's outermost atom lies at a depth of 0.0 Å for Fe and 2.1 Å for C", "note": "The lattice lengths are the unstrained crystal's, and the bare levels the strained film's.", "bare_work_function_eV": 4.39}, "fit": "2 cells of Fe₃C(010) on 1 of La₂Si₂O₇(001), with [100] along [100], in 47.4 Å² and 130 atoms; the film is strained by +5.0% and −3.6% in the plane and −0.7% along its normal", "values": {"electron_barrier_eV": 2.88, "hole_barrier_eV": 4.07, "work_of_separation_J_per_m2": 1.44, "shortest_distance_across_A": 1.91, "interface_dipole_eV": 0.99}, "standard_errors": {}, "definitions": {"electron_barrier_eV": "The substrate's conduction edge less the Fermi level.", "hole_barrier_eV": "The Fermi level less the substrate's valence edge.", "work_of_separation_J_per_m2": "The energy to part the interface into two relaxed slabs, with the film still strained.", "shortest_distance_across_A": "The shortest distance between an atom of the substrate and one of the film.", "interface_dipole_eV": "How far joining raises the film's levels against the substrate's, from where a common vacuum level puts them."}, "search": ["the learned potential PET-MAD, with D3's dispersion, relaxed 96 placings of 6 pairs of endings, and has a work of separation of 1.86 J/m² for this one", "La₂Si₂O₇ ends, before relaxing and in one cell of its face, in LaO₂, SiO at 0.9 Å, LaO₂ at 2.1 Å, O₂ at 2.4 Å", "Fe₃C ends, before relaxing and in one cell of its face, in Fe₂, Fe₂ at 0.8 Å, Fe₂C₂ at 2.0 Å", "the potential has no spin, and was given Cr in place of Fe", "in the search, magnetic Fe₃C kept its bulk's structure throughout"], "other_endings": ["in the same DFT with La₂Si₂O₇ ending in LaO, O at 0.4 Å, SiO at 1.2 Å, LaO₂ at 2.4 Å, which ranks 0.13 J/m² behind: electron barrier 3.28 eV, hole barrier 3.67 eV, dipole +1.56 eV and work of separation 1.42 J/m², with a bare ionisation energy of 6.51 eV for La₂Si₂O₇ and Fe–O nearest across (its joined cell's furthest atom, of O, moved 0.47 Å)", "in the same DFT with Fe₃C ending in Fe₂, Fe₂C₂ at 1.2 Å, Fe₂ at 2.5 Å, which ranks 0.17 J/m² behind: electron barrier 2.39 eV, hole barrier 4.55 eV, dipole +1.15 eV and work of separation 1.51 J/m², with a bare work function of 4.07 eV for Fe₃C and Fe–O nearest across (its joined cell's furthest atom, of O, moved 0.71 Å)"], "bonding": "shortest distance across 1.91 Å (Fe–O, the film's atom first); contacts within 1.17 times their covalent radii and 0.7 Å of both atoms' shortest: Fe–O 4.2 per nm² at 1.91–1.92 Å, Fe–La 8.4 per nm² at 3.27–3.96 Å", "magnetism": ["bulk Fe₃C is ferromagnetic, with 2.4 to 2.5 µB on Fe and 7.0 µB for each formula unit, which came lowest from 7 collinear starts in VASP's r²SCAN before it was relaxed, by 139 meV for each magnetic atom; longer and non-collinear orders weren't tried, and the real crystal's may differ", "in our DFT code's spheres, which differ from VASP's, its magnetic atoms nearest the interface have 2.3 to 3.1 µB on Fe, against 2.4 to 3.1 µB on Fe at the bare face; inside the slab they have 2.3 to 2.5 µB on Fe", "with spins started as in the bulk, the joined cell has 117.5 µB, and its parts 117.6"], "moments_of_the_structures_atoms_bohr_magnetons": [-0.0, -0.0, -0.0, -0.0, -0.0, -0.0, 0.0, 0.0, 0.0, -0.0, 0.0, -0.0, 0.0, 0.0, 0.0, -0.0, 0.0, -0.0, -0.0, 0.0, 0.0, 0.0, 0.0, 0.0, 0.0, -0.0, -0.0, 0.0, 0.0, 0.0, -0.0, 0.0, -0.0, -0.0, 0.0, 0.0, 0.0, 0.0, 0.0, 0.0, -0.0, -0.0, 0.0, 0.0, 0.0, 0.0, -0.0, 0.0, 0.0, 0.0, -0.0, 0.0, 0.0, -0.0, 0.0, 0.0, -0.0, 0.0, -0.0, -0.0, 0.0, 0.0, 0.0, -0.02, 0.04, 0.04, 2.68, 2.68, -0.2, -0.2, 2.38, 2.38, 2.29, 2.28, 2.45, 2.45, -0.16, -0.16, 2.33, 2.34, 2.33, 2.34, 2.45, 2.45, -0.16, -0.16, 2.34, 2.33, 2.34, 2.39, 2.54, 2.48, -0.16, -0.16, 2.32, 2.49, 3.12, 3.04, 2.68, 2.68, -0.2, -0.2, 2.38, 2.38, 2.28, 2.29, 2.45, 2.45, -0.17, -0.16, 2.32, 2.33, 2.33, 2.33, 2.46, 2.44, -0.16, -0.17, 2.4, 2.39, 2.34, 2.3, 2.5, 2.55, -0.15, -0.16, 2.5, 2.35, 2.69, 2.76], "structure": {"cell_A": [[5.424, 0.0, 0.0], [0.0, 8.746, 0.0], [0.0, 0.0, 48.0]], "symbols": "O O La Si O O La O O O Si Si O O O La O O Si La O O O O La Si O O La O O O Si Si O O O La O O Si La O O O O La Si O O La O O O Si Si O O O La O O Si La O O Fe Fe C C Fe Fe Fe Fe Fe Fe C C Fe Fe Fe Fe Fe Fe C C Fe Fe Fe Fe Fe Fe C C Fe Fe Fe Fe Fe Fe C C Fe Fe Fe Fe Fe Fe C C Fe Fe Fe Fe Fe Fe C C Fe Fe Fe Fe Fe Fe C C Fe Fe Fe Fe", "substrate_atoms": 66, "positions_from_the_learned_potential_A": [[0.54, 3.92, 8.01], [3.5, 3.25, 7.38], [1.68, 2.15, 7.92], [4.41, 4.22, 8.33], [4.05, 5.78, 8.36], [1.25, 6.98, 9.53], [4.32, 7.54, 9.62], [0.1, 1.23, 9.59], [4.15, 3.62, 9.87], [2.94, 1.24, 9.83], [4.28, 2.06, 10.3], [1.47, 6.64, 11.07], [2.85, 7.35, 11.58], [1.41, 5.08, 11.54], [0.22, 7.45, 11.8], [1.46, 0.93, 11.84], [4.53, 1.91, 11.88], [1.96, 2.87, 12.97], [1.58, 4.43, 13.04], [4.2, 7.08, 13.72], [2.81, 5.11, 13.85], [0.22, 4.67, 13.92], [2.73, 0.29, 14.01], [0.14, 0.74, 14.08], [4.17, 2.7, 14.21], [1.37, 0.06, 14.89], [0.98, 7.25, 14.96], [3.78, 6.43, 16.02], [1.49, 5.32, 16.08], [2.77, 3.1, 16.21], [1.54, 0.69, 16.39], [0.18, 3.02, 16.47], [1.55, 2.23, 16.89], [4.07, 6.52, 17.6], [0.01, 5.73, 18.03], [4.07, 8.06, 18.11], [2.84, 5.65, 18.28], [4.12, 3.43, 18.42], [1.83, 2.32, 18.48], [4.63, 1.5, 19.54], [4.24, 8.68, 19.6], [1.44, 6.04, 20.29], [0.05, 8.01, 20.42], [2.88, 8.45, 20.48], [5.39, 4.08, 20.58], [2.8, 3.64, 20.65], [1.41, 1.67, 20.77], [4.04, 4.29, 21.48], [3.67, 5.86, 21.56], [1.09, 6.75, 22.61], [4.14, 7.84, 22.61], [5.4, 1.28, 22.71], [4.19, 3.65, 22.97], [2.78, 1.36, 22.99], [4.17, 2.09, 23.46], [1.31, 6.72, 24.2], [2.68, 7.48, 24.65], [1.16, 5.23, 24.8], [0.12, 7.68, 24.81], [1.32, 1.18, 25.03], [4.43, 1.81, 25.01], [1.62, 3.04, 26.18], [1.26, 4.57, 26.3], [4.1, 7.04, 26.58], [2.42, 5.47, 27.05], [5.27, 4.99, 27.03], [1.71, 3.35, 40.62], [4.42, 2.59, 40.62], [3.53, 8.71, 40.62], [0.82, 1.6, 40.62], [5.16, 0.4, 39.4], [2.45, 1.16, 39.4], [3.26, 3.35, 38.6], [0.55, 2.59, 38.6], [1.29, 0.4, 37.38], [4.0, 1.16, 37.38], [4.89, 3.79, 37.38], [2.18, 2.15, 37.38], [0.55, 2.59, 36.16], [3.26, 3.35, 36.16], [2.45, 1.16, 35.37], [5.16, 0.4, 35.37], [1.71, 3.35, 34.14], [4.42, 2.59, 34.14], [3.53, 8.71, 34.14], [0.82, 1.6, 34.14], [5.16, 0.4, 32.92], [2.45, 1.16, 32.92], [3.26, 3.35, 32.13], [0.55, 2.59, 32.13], [1.29, 0.4, 30.91], [4.0, 1.16, 30.91], [4.89, 3.79, 30.91], [2.18, 2.15, 30.91], [0.55, 2.59, 29.69], [3.26, 3.35, 29.69], [2.45, 1.16, 28.89], [5.16, 0.4, 28.89], [1.71, 7.72, 40.62], [4.42, 6.96, 40.62], [3.53, 4.33, 40.62], [0.82, 5.97, 40.62], [5.16, 4.77, 39.4], [2.45, 5.54, 39.4], [3.26, 7.72, 38.6], [0.55, 6.96, 38.6], [1.29, 4.77, 37.38], [4.0, 5.53, 37.38], [4.89, 8.16, 37.38], [2.18, 6.52, 37.38], [0.55, 6.96, 36.16], [3.26, 7.72, 36.16], [2.45, 5.54, 35.37], [5.16, 4.77, 35.37], [1.71, 7.72, 34.14], [4.42, 6.96, 34.14], [3.53, 4.33, 34.14], [0.82, 5.97, 34.14], [5.16, 4.77, 32.92], [2.45, 5.54, 32.92], [3.26, 7.72, 32.13], [0.55, 6.96, 32.13], [1.29, 4.77, 30.91], [4.0, 5.53, 30.91], [4.89, 8.16, 30.91], [2.18, 6.52, 30.91], [0.55, 6.96, 29.69], [3.26, 7.72, 29.69], [2.45, 5.54, 28.89], [5.16, 4.77, 28.89]], "relaxed_positions_A": [[0.54, 3.92, 8.01], [3.5, 3.25, 7.38], [1.68, 2.15, 7.92], [4.41, 4.22, 8.33], [4.05, 5.78, 8.36], [1.25, 6.98, 9.53], [4.32, 7.54, 9.62], [0.1, 1.23, 9.59], [4.15, 3.62, 9.87], [2.94, 1.24, 9.83], [4.28, 2.06, 10.3], [1.47, 6.64, 11.07], [2.85, 7.35, 11.58], [1.41, 5.08, 11.54], [0.22, 7.45, 11.8], [1.46, 0.93, 11.84], [4.53, 1.91, 11.88], [1.96, 2.87, 12.97], [1.58, 4.43, 13.04], [4.2, 7.08, 13.72], [2.81, 5.11, 13.85], [0.22, 4.67, 13.92], [2.73, 0.29, 14.01], [0.14, 0.74, 14.08], [4.17, 2.7, 14.21], [1.37, 0.06, 14.89], [0.98, 7.25, 14.96], [3.78, 6.43, 16.02], [1.49, 5.32, 16.08], [2.77, 3.1, 16.21], [1.54, 0.69, 16.39], [0.18, 3.02, 16.47], [1.55, 2.23, 16.89], [4.07, 6.52, 17.6], [0.01, 5.73, 18.03], [4.07, 8.06, 18.11], [2.84, 5.65, 18.28], [4.12, 3.43, 18.42], [1.83, 2.32, 18.48], [4.63, 1.5, 19.54], [4.24, 8.68, 19.6], [1.44, 6.04, 20.29], [0.05, 8.01, 20.42], [2.88, 8.45, 20.48], [5.39, 4.08, 20.58], [2.8, 3.64, 20.65], [1.41, 1.67, 20.77], [4.04, 4.29, 21.48], [3.67, 5.86, 21.57], [1.07, 6.76, 22.6], [4.16, 7.83, 22.62], [5.4, 1.29, 22.71], [4.19, 3.65, 22.98], [2.77, 1.37, 22.96], [4.15, 2.09, 23.45], [1.32, 6.68, 24.19], [2.69, 7.46, 24.64], [1.26, 5.16, 24.73], [0.12, 7.59, 24.84], [1.31, 1.15, 24.96], [4.4, 1.76, 25.0], [1.6, 2.96, 26.15], [1.29, 4.51, 26.25], [4.08, 6.94, 26.6], [2.44, 5.36, 27.05], [5.31, 4.94, 26.97], [1.65, 3.38, 40.64], [4.37, 2.61, 40.64], [3.48, 8.73, 40.64], [0.77, 1.63, 40.64], [5.11, 0.43, 39.42], [2.4, 1.19, 39.42], [3.21, 3.38, 38.63], [0.5, 2.61, 38.63], [1.24, 0.43, 37.41], [3.95, 1.19, 37.41], [4.84, 3.82, 37.41], [2.13, 2.17, 37.41], [0.5, 2.61, 36.18], [3.21, 3.38, 36.18], [2.4, 1.19, 35.39], [5.11, 0.43, 35.39], [1.65, 3.38, 34.17], [4.37, 2.61, 34.17], [3.48, 8.73, 34.17], [0.77, 1.63, 34.17], [5.07, 0.42, 32.93], [2.38, 1.19, 32.93], [3.24, 3.4, 32.15], [0.48, 2.6, 32.18], [1.22, 0.39, 30.88], [3.91, 1.18, 30.87], [4.84, 3.79, 30.84], [2.12, 2.19, 31.01], [0.56, 2.59, 29.74], [3.24, 3.2, 29.68], [2.25, 1.03, 28.81], [4.97, 0.56, 28.84], [1.65, 7.75, 40.64], [4.37, 6.99, 40.64], [3.48, 4.36, 40.64], [0.77, 6.0, 40.64], [5.11, 4.8, 39.42], [2.4, 5.56, 39.42], [3.21, 7.75, 38.63], [0.5, 6.99, 38.63], [1.24, 4.8, 37.41], [3.95, 5.56, 37.41], [4.84, 8.19, 37.41], [2.13, 6.55, 37.41], [0.5, 6.99, 36.18], [3.21, 7.75, 36.18], [2.4, 5.56, 35.39], [5.11, 4.8, 35.39], [1.65, 7.75, 34.17], [4.37, 6.99, 34.17], [3.48, 4.36, 34.17], [0.77, 6.0, 34.17], [5.07, 4.83, 32.9], [2.37, 5.54, 32.92], [3.2, 7.72, 32.15], [0.52, 6.96, 32.13], [1.24, 4.76, 30.87], [3.98, 5.59, 30.78], [4.81, 8.15, 31.0], [2.12, 6.55, 30.84], [0.51, 7.14, 29.65], [3.26, 7.73, 29.66], [2.28, 5.63, 28.93], [5.11, 4.6, 28.85]], "largest_force_eV_per_A": 0.063}, "run_times": ["structure search with the learned potential PET-MAD and D3 (130 atoms): 401 s on 16 vCPUs (AMD EPYC).", "r²SCAN+rVV10 potentials and edges of a bulk crystal in our DFT code (44 atoms): 11 s on 16 vCPUs (AMD EPYC).", "HSE06 band edges of a bulk crystal in our DFT code (44 atoms): 19 s on 60 vCPUs (AMD EPYC).", "r²SCAN+rVV10 relaxation of a slab in our DFT code, 7 runs (64 to 130 atoms): 64 to 3,352 s each on 16 vCPUs (Intel Xeon).", "r²SCAN+rVV10 single point of a slab in our DFT code, 3 runs (130 atoms): 257 to 387 s each on 60 vCPUs (AMD EPYC, Intel Xeon).", "r²SCAN+rVV10 single point of a slab in our DFT code, 4 runs (64 to 66 atoms): 105 to 134 s each on 16 vCPUs (AMD EPYC, Intel Xeon)."]}